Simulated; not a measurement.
{"property": "local vibrational modes of a defect", "host": "rock-salt MgO", "formula": "MgO", "defect": "B on a site of Mg paired with Ga on a site of Mg", "symbol": "B_Mg–Ga_Mg", "charge": "+2", "space_group_of_the_host": "Fm-3m", "series": ["Local modes of B on a site of Mg paired with another defect, in rock-salt MgO", "Local modes of B_Mg–Ga_Mg in rock-salt MgO, by charge", "Local modes of B_Mg–Ga_Mg(+2) across hosts"], "method": "Every value is calculated by DFT, and not measured, in the plane-wave PAW program VASP 6.6.1, and is in the meta-GGA r²SCAN unless it's under another method's name. The cell has 78 sites, on the lattice of r²SCAN in our DFT code, with one mean-value k-point, a cutoff of 500 eV and the PAW files B_GW, Ga_d_GW, Mg and O_GW_new. Its charge has a uniform background, and its forces no correction for that. Each run began with a rough one in PBEsol, from neutral atoms, whose mismatch in charge can set off a BRMIX warning there. The form and spin that it starts from were the lowest at this charge in HSE06, in a search of many sites, shapes and spins in our DFT code, on an earlier build, in which this charge is stable for some Fermi levels. That leaves out states whose carrier spreads into the host's bands. Such a search misses a lower form in about 4% of cases. r²SCAN relaxed that start, and moved the light atom (B#1) by ±0.02 Å along three axes. The other force constants began as the perfect supercell's in r²SCAN, with guessed springs for new bonds. Those that a local mode needs were then calculated, by further moves along it, until at least 95% of it lay along calculated moves. That analysis is by our own code. To compare methods, the screened hybrid HSE06 and the GGAs PBEsol and RPBE were each set to relax the defect in that cell, and to move it there along the highest of those modes, up to three (only the highest of a degenerate set), allowing for a small change in their shape. All keep that one lattice. Each method's own would change its values. There is no dispersion term, spin–orbit coupling, temperature or zero-point expansion of the lattice.", "lab_check": "For modes of heavier atoms, r²SCAN passed a check against 45 measured lines in semiconductors, with none in an oxide. It found no mode for one. Its harmonic values of the rest were 2.0% off on average and 9% at worst, and its changes between defects in one host were 8% off, with the right sign in 269 of the 270 that were over 3%. HSE06 was about 2% off, and PBEsol and RPBE 3 to 4% too low. Over both H and heavier atoms, 45 isotope shifts were 4.6% off. Most of the measured lines were read in abstracts, reviews and tables, and no mode in a gap of the host's bands was among them.", "known_error": "In 95 defects in oxides, nitrides and other crystals with wide gaps, a cell of about twice this size changed local modes by 0.5% on average and 2.6% at most, but for one that relaxed otherwise. A 2×2×2 k-mesh changed those of about 120 defects by 0.2% on average and 3% at most. Harder PAW files at 950 eV changed 115 defects' modes by 0.5% on average and 7% at most. Moving every atom changed three defects' by at most 0.2%. A mode near a band's edge can count as local in one cell and not in another, and one can be missed if it's weakly localised, above all in a gap, or if it lies mostly on a displaced neighbour. Under 1,000 cm⁻¹ HSE06's values, which come from its forces, are now and then rough. ", "definitions": "A local mode here lies outside the perfect crystal's phonon bands (over 1% above their top, or in a gap and 2.5% clear of them), and has at least 30% of its kinetic energy on the light atoms and their neighbours. The defect's other atoms may have modes of their own, which are given apart, and only where they were calculated and lie over 2% above the bands. The point group is that of the atoms within about 3 Å of the defect, to 0.05 Å. Modes that it makes degenerate are given as one, at their mean, since the cell's shape and its k-points can split them, and can lower the point group too. Wavenumbers are harmonic unless they're called anharmonic, and are for each element's commonest isotope. Whether a mode shows in infrared absorption or Raman scattering isn't calculated. A light atom's force constants and own wavenumbers are with every other atom held, along its three principal axes, and aren't lines of a spectrum. Its quartiles are those of the wavenumbers among which its kinetic energy along that axis is shared once all atoms move. Inside the host's bands these are rough, since they rest mostly on the perfect crystal's force constants, and are no sharp lines. A small v is a vacancy.", "structure_in_r²SCAN": {"shape": "One B lies 0.91 Å from a 6-fold site of Mg, with 3 O at 1.41 Å and 3 Mg at 2.43 to 2.44 Å. One Ga lies on a 6-fold site of Mg, with 6 O at 1.97 to 2.12 Å. Those two atoms are 3.67 Å apart.", "point_group": "Cs", "atoms_Å": {"B#1": "0.000 0.000 0.000", "O#2": "1.255 -0.448 -0.453", "O#3": "-0.453 -0.448 1.255", "O#4": "-0.448 1.257 -0.450", "Mg#5": "1.678 1.674 -0.543", "Mg#6": "-0.540 1.671 1.685", "Mg#7": "1.680 -0.548 1.680", "Ga#8": "-2.563 -0.535 -2.569"}, "largest_force_left_eV/Å": 0.002}, "electrons_in_r²SCAN": {"net_spin_μB": 0, "least_gap_within_one_spin_at_the_k_point_eV": 5.75, "energies_of_other_net_spins_above_it_unrelaxed_eV": {"2 μB": 5.84}}, "top_of_the_host's_phonon_bands_in_r²SCAN": "703 cm⁻¹, from the force constants of a perfect cell of 160 sites. Those lack the long-range field of the longest longitudinal optical waves, which may lie higher, or in a gap. Without that field a gap among the optical bands can also close, and a mode in it then isn't listed.", "local_modes": [{"r²SCAN_wavenumber_cm⁻¹": 1150, "degeneracy": 1, "lies": "64% above the host's phonon bands", "shares_of_its_kinetic_energy": {"B#1": 0.74, "O#3": 0.11, "O#2": 0.11}, "moves_for_a_longest_of_1": {"B#1": "0.70 0.00 -0.71", "O#2": "-0.27 0.09 0.15", "O#3": "-0.15 -0.09 0.27", "O#4": "-0.06 0.00 0.06"}, "changes_of_bonds_with_those_moves": {"B#1–O#2": -1.17, "B#1–O#3": 1.18, "B#1–Mg#5": -0.68, "B#1–Mg#6": 0.68}, "direction_of_B#1's_move": "0° from a ⟨110⟩ direction", "isotopes_in_r²SCAN": [{"change": "¹⁰B in place of ¹¹B at B#1", "wavenumber_cm⁻¹": 1192, "shift_cm⁻¹": 41.9}], "by_method_cm⁻¹": {"r²SCAN": 1150, "HSE06": 1183, "PBEsol": 1139, "RPBE": 1127}, "methods'_range_as_%_of_their_mean": 4.9}, {"r²SCAN_wavenumber_cm⁻¹": 1145, "degeneracy": 1, "lies": "63% above the host's phonon bands", "shares_of_its_kinetic_energy": {"B#1": 0.74, "O#4": 0.14, "O#2": 0.04, "O#3": 0.04}, "moves_for_a_longest_of_1": {"B#1": "0.41 -0.82 0.41", "O#2": "-0.16 0.12 0.02", "O#3": "0.02 0.12 -0.16", "O#4": "-0.14 0.31 -0.13"}, "changes_of_bonds_with_those_moves": {"B#1–O#2": -0.68, "B#1–O#3": -0.67, "B#1–O#4": 1.35, "B#1–Mg#5": 0.39, "B#1–Mg#6": 0.39, "B#1–Mg#7": -0.79}, "direction_of_B#1's_move": "19° from a ⟨111⟩ direction", "isotopes_in_r²SCAN": [{"change": "¹⁰B in place of ¹¹B at B#1", "wavenumber_cm⁻¹": 1186, "shift_cm⁻¹": 41.5}, {"change": "¹⁸O in place of ¹⁶O at O#4", "wavenumber_cm⁻¹": 1136, "shift_cm⁻¹": -8.6}], "by_method_cm⁻¹": {"r²SCAN": 1145, "HSE06": 1178, "PBEsol": 1133, "RPBE": 1121}, "methods'_range_as_%_of_their_mean": 4.9}, {"r²SCAN_wavenumber_cm⁻¹": 859, "degeneracy": 1, "lies": "22% above the host's phonon bands", "motion": "It's mostly a motion of other atoms, with under a tenth of its kinetic energy on B#1.", "shares_of_its_kinetic_energy": {"O#4": 0.32, "O#2": 0.31, "O#3": 0.31, "B#1": 0.04}, "moves_for_a_longest_of_1": {"B#1": "-0.25 -0.26 -0.25", "O#2": "0.87 -0.34 -0.34", "O#3": "-0.34 -0.34 0.87", "O#4": "-0.34 0.88 -0.34"}, "changes_of_bonds_with_those_moves": {"B#1–O#2": 1.05, "B#1–O#3": 1.05, "B#1–O#4": 1.07, "B#1–Mg#5": 0.26, "B#1–Mg#6": 0.26, "B#1–Mg#7": 0.26}, "isotopes_in_r²SCAN": [{"change": "¹⁰B in place of ¹¹B at B#1", "wavenumber_cm⁻¹": 862, "shift_cm⁻¹": 2.2}], "by_method_cm⁻¹": {"r²SCAN": 859, "HSE06": 879, "PBEsol": 841, "RPBE": 839}, "methods'_range_as_%_of_their_mean": 4.6}, {"r²SCAN_wavenumber_cm⁻¹": 757, "degeneracy": 1, "lies": "8% above the host's phonon bands", "shares_of_its_kinetic_energy": {"B#1": 0.57, "O#2": 0.08, "O#3": 0.08, "O#4": 0.08}, "moves_for_a_longest_of_1": {"B#1": "-0.58 -0.58 -0.58", "O#2": "0.05 0.22 0.22", "O#3": "0.22 0.22 0.05", "O#4": "0.22 0.05 0.22", "Mg#5": "0.06 0.06 -0.07", "Mg#6": "-0.07 0.06 0.06", "Mg#7": "0.06 -0.08 0.06"}, "changes_of_bonds_with_those_moves": {"B#1–Mg#5": 0.77, "B#1–Mg#6": 0.77, "B#1–Mg#7": 0.77}, "direction_of_B#1's_move": "0° from a ⟨111⟩ direction", "isotopes_in_r²SCAN": [{"change": "¹⁰B in place of ¹¹B at B#1", "wavenumber_cm⁻¹": 778, "shift_cm⁻¹": 21.2}]}], "light_atoms_in_r²SCAN": [{"atom": "B#1", "neighbours_Å": {"O#2": 1.407, "O#3": 1.407, "O#4": 1.408, "Mg#5": 2.432, "Mg#6": 2.433, "Mg#7": 2.439}, "principal_axes": [{"axis": "0.69 0.02 -0.72", "force_constant_eV/Å²": 41.3, "own_wavenumber_cm⁻¹": 1010, "quartiles_cm⁻¹": [650, 1150, 1150]}, {"axis": "0.43 -0.81 0.39", "force_constant_eV/Å²": 40.8, "own_wavenumber_cm⁻¹": 1004, "quartiles_cm⁻¹": [660, 1140, 1140]}, {"axis": "0.58 0.58 0.58", "force_constant_eV/Å²": 17.2, "own_wavenumber_cm⁻¹": 653, "quartiles_cm⁻¹": [470, 760, 760]}]}], "bonds_by_method_Å": {"mean from B#1 to O#2, O#3 and O#4": {"r²SCAN": 1.407, "HSE06": 1.401, "PBEsol": 1.413, "RPBE": 1.417}}, "host_crystal": {"primitive_cell_Å": ["2.1019 -2.1019 0.0000", "-2.1019 0.0000 -2.1019", "2.1019 2.1019 0.0000"], "supercell_matrices": {"78 sites": [[-1, 3, 1], [1, 3, 4], [4, 3, 2]]}}, "run_times": ["r²SCAN relaxation, force constants and local modes, in VASP, in the small cell (78 atoms): 1,602 s on 16 vCPUs (AMD EPYC).", "HSE06 relaxation and displacements, in VASP, in the small cell (78 atoms): 1,630 s on 32 vCPUs (Intel Xeon).", "PBEsol relaxation and displacements, in VASP, in the small cell (78 atoms): 225 s on 16 vCPUs (AMD EPYC).", "RPBE relaxation and displacements, in VASP, in the small cell (78 atoms): 217 s on 16 vCPUs (AMD EPYC).", "r²SCAN single point at another spin, in VASP, in the small cell (78 atoms): 217 s on 16 vCPUs (AMD EPYC)."]}